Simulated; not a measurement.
{"property": "nucleation of a metal on a surface: a small cluster, flat against heaped", "metal": "Rh", "atoms": 5, "substrate": "bare IrO₂(110)", "series": ["Rh clusters on bare IrO₂(110), by the number of atoms", "Clusters of 5 atoms on bare IrO₂(110), by the metal", "Clusters of 5 Rh atoms, by the substrate"], "slab": "The slab was cut from the bulk crystal, with 3 trilayers. The lowest is held at the bulk's places. Its cell has 108 atoms. This thin slab shears by about 0.2 Å across its rows, which a thick one may not.", "method": "Plane-wave PAW DFT, with a dipole correction, a 3×3 k-mesh and 0.15 eV of Gaussian smearing, from which the energies are extrapolated to none. r²SCAN+rVV10 (cutoff 570 eV) chose the structures. RPBE (510 eV) and PBEsol (510 eV) relaxed those again wherever they give a value, with no wider search. All are on r²SCAN+rVV10's lattice. In the DFT code each final energy had a search for lower electronic states with collinear spins, which doesn't try every magnetic order. There is no spin–orbit, zero-point or thermal term, and no vibrations were calculated. The free atom is in each method's lowest state, which needn't be the real atom's.", "search": "The learned potentials PET-MAD-S v1.6.0 and PET-OMat-S v1.0.0 (with D3) and a third one relaxed 490 random, grown and altered starts, and any that split or came within 4.3 Å of its periodic image was dropped. r²SCAN+rVV10 at 450 eV on a 2×2 k-mesh shifted off Γ began to relax 24 of their low structures, and went on with 5, of which 3 had the full settings. A potential also chose some of the relaxations' steps, but every structure here ends on DFT's own forces (at most 0.06 eV/Å, or 0.08 in the other relaxed methods).", "definitions": "A cluster is heaped if an atom sits on top of others, or stands over 1.2 Å above one and clearly further from the slab, so an upright one counts. Any other is called flat, and can be tilted, puckered or even three-dimensional. Either may be a saddle. One under which a bond of the slab has parted counts apart, as reacted. Reactions, alloying and defects weren't searched for. But for their difference, the energies are of the lower of flat and heaped, and a positive binding is a gain.", "known_errors": "This method missed our own marks against measurements. In r²SCAN+rVV10, dimers' binding on metals had a median error of 47% (0.09 eV; always guessing the measured median gives 34%), too strong in 6 of 14, with the right sign in 10 of 11 changes over 0.1 eV. Lone atoms' binding, nearly all on metals, had a median error of 26% (0.53 eV; always guessing the measured median gives 15%), too strong in 21 of 26, with the right sign in 48 of 62 changes over 0.1 eV. Whether the flat cluster of six is the lower gave the observed wetting in 50 of 59 pairs, and wrongly said 'wets' in 9 and 'does not wet' in 0, while guessing that metals alone are wetted gets 50. No nitride, silica or passivated face was among these. A search of twice the effort from another seed, on 25 random pairs of this sort, ended over 0.1 eV lower for 8 of 129 structures and as much higher for 1 (by at most 1.2 eV, or 11% of that one's binding against free atoms). It found 6 forms that the first hadn't, and missed 3. With a denser mesh (and a metal one layer thicker) or a wider sheet, the binding per atom of 12 clusters of four against free atoms moved by at most 0.09 eV (2%). Heaped less flat moved by at most 0.11 eV (10% of its mean size), but for one case whose new search missed the lowest heap, by 2.0 eV.", "doubts": ["Some of these results are doubtful; see the notes after them."], "energies_eV": {"heaped less flat, for the whole cluster (positive if flat is lower)": {"r²SCAN+rVV10": -0.6, "RPBE": -0.98, "PBEsol": -0.87}, "binding per atom, against lone adatoms": {"r²SCAN+rVV10": 0.82, "RPBE": 0.86, "PBEsol": 1.19}, "binding of the last atom, against a lone adatom": {"r²SCAN+rVV10": 1.04, "RPBE": 1.46, "PBEsol": 1.69}, "energy per atom over the bulk metal": {"r²SCAN+rVV10": 1.01, "RPBE": 0.96, "PBEsol": 1.2}, "binding per atom, against free atoms": {"r²SCAN+rVV10": 4.77, "RPBE": 4.02, "PBEsol": 5.47}, "binding against two clusters, of 3 and 2 atoms": {"r²SCAN+rVV10": 1.52, "RPBE": 1.83, "PBEsol": 2.27}}, "agreement_on_the_sign": {"heaped less flat, for the whole cluster (positive if flat is lower)": "all 3 methods agree", "binding per atom, against lone adatoms": "all 3 methods agree"}, "structures_in_r²SCAN+rVV10": {"surface_cell_ang": [[11.4, 0.0], [-4.37, 10.52]], "flat": {"shape": "planar", "raised_atoms": 0, "distances_between_neighbours_ang": [2.46, 2.46, 2.53, 2.54, 2.57, 3.09, 3.16], "each_atom's_nearest_in_the_slab_ang": ["O 2.09", "O 2.11, O 2.32", "O 2.02", "O 2.18, O 2.32", "O 2.02"], "heights_over_the_clean_slab's_highest_atom_but_H_ang": [1.01, 0.87, 0.96, 1.01, 1.04], "largest_move_of_a_slab_atom_but_H_ang": 0.35, "bader_charge_e": 1.87, "atoms'_Hirshfeld_moments_muB": [-1.3, 1.3, -0.6, -1.7, -1.1], "moment_of_the_cell_muB": -2.3, "work_function_eV": 4.83, "binding_within_the_cluster_lifted_off_and_frozen_eV": 10.67, "binding_of_that_frozen_cluster_to_the_slab_eV": 12.61, "distance_to_its_periodic_image_ang": 6.3, "atoms_from_its_middle_ang": ["Rh 1.46 0.71 0.03", "Rh 1.86 -2.36 -0.11", "Rh -0.32 -0.98 -0.02", "Rh -0.61 2.17 0.03", "Rh -2.39 0.46 0.06"], "nearest_slab_atoms_ang": ["O -3.63 -0.82 -0.90", "O -1.09 -2.62 -0.92", "O 2.31 2.37 -0.91", "O 1.53 -4.30 -0.87", "O -0.31 4.13 -0.86", "O -0.06 1.78 -2.18", "O 1.24 -2.00 -2.32", "Ir 3.24 -1.88 -2.16", "Ir 0.59 -0.11 -2.24", "Ir -2.05 1.62 -2.19", "O 2.62 0.00 -2.17", "O -1.38 -0.25 -2.53", "Ir 0.14 -3.65 -2.17", "O -4.03 1.53 -2.21", "Ir 1.06 3.40 -2.15", "Ir -2.46 -1.86 -2.19", "O 3.90 -3.77 -2.09", "O -2.70 3.53 -1.99", "Ir 3.71 1.63 -2.16"]}, "heaped": {"shape": "three-dimensional", "raised_atoms": 1, "distances_between_neighbours_ang": [2.41, 2.42, 2.47, 2.47, 2.52, 2.52, 2.52, 2.52], "each_atom's_nearest_in_the_slab_ang": ["O 2.03", "O 2.04", "O 2.04", "O 2.03", "O 4.39"], "heights_over_the_clean_slab's_highest_atom_but_H_ang": [1.07, 1.08, 1.08, 1.07, 2.91], "largest_move_of_a_slab_atom_but_H_ang": 0.35, "bader_charge_e": 1.54, "atoms'_Hirshfeld_moments_muB": [0.6, 0.6, 0.6, 0.6, 0.6], "moment_of_the_cell_muB": 1.9, "work_function_eV": 4.66, "binding_within_the_cluster_lifted_off_and_frozen_eV": 12.98, "binding_of_that_frozen_cluster_to_the_slab_eV": 10.89, "distance_to_its_periodic_image_ang": 8.0, "atoms_from_its_middle_ang": ["Rh 0.32 -1.70 -0.37", "Rh 1.69 0.36 -0.36", "Rh -0.32 1.70 -0.36", "Rh -1.69 -0.36 -0.37", "Rh 0.00 0.00 1.47"], "nearest_slab_atoms_ang": ["O -2.95 -1.60 -1.37", "O -0.35 -3.34 -1.37", "O 0.35 3.34 -1.37", "O 2.95 1.60 -1.37", "Ir -1.30 0.87 -2.65", "Ir 1.30 -0.87 -2.65", "O 0.67 1.01 -2.90", "O -0.67 -1.00 -2.94", "O 3.31 -0.77 -2.54", "O -1.99 2.76 -2.54", "O -3.32 0.77 -2.60", "O 1.98 -2.77 -2.60", "Ir -1.75 -2.62 -2.65", "Ir 1.75 2.62 -2.64"]}}, "lone_adatom": {"binding_against_the_free_atom_eV": {"r²SCAN+rVV10": 3.96, "RPBE": 3.16, "PBEsol": 4.28}, "in_r²SCAN+rVV10": {"each_atom's_nearest_in_the_slab_ang": ["O 1.96"], "heights_over_the_clean_slab's_highest_atom_but_H_ang": [0.98], "largest_move_of_a_slab_atom_but_H_ang": 0.18, "bader_charge_e": 0.58, "atoms'_Hirshfeld_moments_muB": [1.3], "moment_of_the_cell_muB": 0.9, "work_function_eV": 5.31}}, "free_atom's_unpaired_electrons": {"r²SCAN+rVV10": 3.0, "RPBE": 3.0, "PBEsol": 3.0}, "bulk_metal_cohesive_energy_eV": {"r²SCAN+rVV10": 5.79, "RPBE": 4.99, "PBEsol": 6.67}, "clean_slab_in_r²SCAN+rVV10": {"work_function_eV": 6.09}, "other_runs": "Those of the lone adatom, the clean slab and the other references are in this pair's record of two atoms, and each smaller cluster's in its own.", "notes_on_the_results": {"doubts": ["Under the flat cluster of 4, a slab atom over 4.5 Å away moved by 0.5 Å, so its energy may include a change of the surface itself."]}, "run_times": ["relaxations with a learned potential, and not DFT, 5 runs (113 atoms): 2 to 23 s each on one shared H100.", "search for a cluster's structures on the learned potential PET-MAD-S v1.6.0 (113 atoms): 970 s on 8 vCPUs (AMD EPYC).", "search for a cluster's structures on the learned potential PET-OMat-S v1.0.0 (113 atoms): 774 s on 8 vCPUs (AMD EPYC).", "r²SCAN+rVV10 points of a first look at a cluster, in the DFT code, 11 runs (113 atoms): 136 to 857 s each on 16 vCPUs (AMD EPYC, Intel Xeon, Intel Xeon 6975P-C).", "r²SCAN+rVV10 points of a first look at a cluster (first steps chosen on PET-OMat-S v1.0.0, corrected to them), in the DFT code, 7 runs (113 atoms): 166 to 388 s each on 16 vCPUs (AMD EPYC, AMD EPYC 9755, Intel Xeon).", "r²SCAN+rVV10 points of a first look at a cluster (first steps chosen on PET-MAD-S v1.6.0, corrected to them), in the DFT code, 6 runs (113 atoms): 156 to 445 s each on 16 vCPUs (AMD EPYC, Intel Xeon).", "r²SCAN+rVV10 points that relax a cluster (first steps chosen on PET-MAD-S v1.6.0, corrected to them), in the DFT code (113 atoms): 657 s on 16 vCPUs (Intel Xeon).", "r²SCAN+rVV10 points that relax a cluster (first steps chosen on PET-OMat-S v1.0.0, corrected to them), in the DFT code, 3 runs (113 atoms): 312 to 1,107 s each on 16 vCPUs (AMD EPYC, Intel Xeon 6975P-C).", "r²SCAN+rVV10 points that relax a cluster, with the search for lower states (first steps chosen on PET-OMat-S v1.0.0, corrected to them), in the DFT code (113 atoms): 6,348 s on 32 vCPUs (AMD EPYC 9755).", "r²SCAN+rVV10 points that relax a cluster, with the search for lower states (first steps chosen on PET-MAD-S v1.6.0, corrected to them), in the DFT code, 2 runs (113 atoms): 2,724 to 7,400 s each on 32 vCPUs (AMD EPYC 9755, Intel Xeon).", "RPBE points that relax a cluster, with the search for lower states (first steps chosen on PET-MAD-S v1.6.0, corrected to them), in the DFT code, 2 runs (113 atoms): 524 to 1,044 s each on 32 vCPUs (AMD EPYC).", "PBEsol points that relax a cluster, with the search for lower states (first steps chosen on PET-MAD-S v1.6.0, corrected to them), in the DFT code, 2 runs (113 atoms): 554 to 1,516 s each on 32 vCPUs (AMD EPYC, Intel Xeon).", "r²SCAN+rVV10 single points of a cluster lifted off its slab, with the search for lower states, in the DFT code, 2 runs (5 atoms): 272 to 689 s each on 8 vCPUs (AMD EPYC)."]}